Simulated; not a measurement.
{"series": "Thermal ALD on ZrSi₂(021) from Zr(N(CH3)2)4", "what_changes": "the co-reactant", "about": "These values are gathered from the members' own records, and the series may have further members that aren't given here. A pair of members is compared in the methods that have both. The methods disagree on it if two put it in opposite orders, each by more than any stated margin, and it's otherwise too close to tell if one is within that margin. Signs are counted likewise. A percentage is null where the mean size is within the margin. Agreement between methods doesn't show that they're right.", "quantities": [{"quantity": "the width of the film's window of self-limited growth up to 400 °C, in K (25 for each temperature in it)", "methods_and_checks": ["Our own mean-field simulations of thermal ALD on one face of the film, every 25 °C from 50 to 650 °C, with rate constants from plane-wave DFT: rev-vdW-DF2's structures and vibrations, and each functional's single points. Doses are 10 Pa of the precursor for 2 s and 100 Pa of each co-reactant for 10 s. optB88-vdW is close kin to rev-vdW-DF2, and RPBE has no dispersion, which can give a molecule a false barrier to landing. The model has only the film's own surface and buries free carbon only where a quantity says so, so it can miss the decomposition that ends a real window. It assumes that by-products never return, so that an uphill cycle can run, that a dose of Si or B limits itself, and that just one layer of a compound film can react in a cycle, and mixes freely. It also assumes that H and a co-reactant's own species don't crowd the precursor's, though in DFT's layers they do. Many windows rest on that, so a note gives rev-vdW-DF2's value with shared crowding where it differs. Each cycle has its own list of steps, whose choice can change a carbon-bearing precursor's growth hundreds of times, and decide whether there is any. A full layer can jam, since a step's products need their whole size in it, which can give a false lack of growth. Growth can be very sensitive to those sizes: making one residue 7% smaller cut one cycle's a hundredfold, and giving fragments that differ only in H their own sizes, in place of one, moved some onsets by over 200 K, in several functionals alike. Growth counts as the film's where it's near its composition, the precursor doesn't go on depositing with its residues, and no one foreign solid stays favoured, with over one atom a nm² of its foreign elements on the face, through all the doses (in unlimited growth, the precursor's) of the last cycle, or of most of the last ones where they swing. One usually is after some dose, so a real film may be impure. Growth doesn't count as self-limited where a longer dose of the precursor, or of a co-reactant with Al or Zn, was found to raise the deposit steeply, to several layers. All four functionals put every checked deposition from a halide, a carbonyl or RuO4 too far uphill, by about half of its enthalpy's mean size, so a lack of growth, or etching, may be false even where they agree. This model missed our pass mark against published processes (70% of each outcome right, and temperatures within 50 K, better than guessing their median and 75% in order). So did an earlier version, whose cases guided its changes. It ran at its own doses, on flat faces, and is fitted to no case, but wasn't built blind to any. Growth counted, self-limited or not, at any temperature that the paper tried, unless one foreign solid stayed favoured. The figures are rev-vdW-DF2's. Its new cases are too few for a pass. Of 6 processes that grew the metal, it grew it in 3, but all of those are just old cases with one more dose. In 6 that grew an oxide or a nitride, it grew no metal, but nothing else either. For 7 precursors, its temperatures of decomposition were a mean 219 K from the published ones (42% of the absolute temperature; +162 K with its sign), or 120 K (23%; +40 K) if their carbon can become graphite, against 85 K for guessing their median. Many of the published ones are only upper bounds, and one is disputed. On the old cases, which are no test of the changes, it grew the metal in 19 of the 24 that did (RPBE in 4, and rev-vdW-DF2 in 2 if every adsorbate crowds every other), and wrongly in 3 of the 11 that didn't. It was off by 78 K (16%; +58 K) in 18 lowest reported temperatures of growth, against 47 K for guessing, and by 267 K (50%; +255 K) in 8 of decomposition, or 126 K (24%; +37 K) with graphite, against 86 K. Temperatures outside 50 to 650 °C count as those ends, and without graphite 9 of the 15 precursors didn't decompose below 650 °C. Most of the processes that grew the metal burn the ligands of Ru, Rh or Ir, and none confirms the model's growth from a chloride, or of a silicide or an aluminide. The model also missed our pass mark on published processes for Co, Cu, Ni, Pt, W and four nitrides, with no silicide or aluminide among them. They were listed beforehand, but the model was then changed after runs on closely related cycles, and a few weren't calculated. In rev-vdW-DF2 it grew the metal in 13 of 15 that did (7 if every adsorbate crowds every other, and 4 in RPBE), though two of those were only a Cu precursor's own decomposition. The count stayed at 13 until more of nitrogen's steps were added, which made it 14, but that came after these results had been seen, so the gain is no test. It grew the metal in just 2 of 12 more that had been set aside as poorer tests. It grew a conducting nitride in 2 of 10 that did, and only from 450 °C. Of 28 that gave an oxide, another nitride or nothing, it wrongly grew the conductor in 11 (4 with that crowding), and nothing in 14. With O₂ or O₃ as the only co-reactant, all 12 processes of Co, Cu, Ni and W really gave oxides, but it gave the metal in 7. It was off by a mean 122 K (23% of the absolute temperature; +89 K with its sign) in 11 lowest reported temperatures of growth, most of all on the nitrides, against 79 K for guessing their median. In 11 temperatures of decomposition, many only bounds and none on Cu or Ni, it was off by 264 K (51%; +264 K), or 135 K (26%; +84 K) with graphite, against 66 K. Those figures count as 650 °C the 2 that didn't grow below that, and the 7 that didn't decompose (1 with graphite)."], "members": [{"member": "Si2Cl6 and then H2", "note": "Any metal from the precursor by itself grows at this compound face's rates, though it would soon cover the face, so such growth may be false. The precursor's carbon has no sink in the model's main runs, so any that stays shuts the face, and limits the growth by assumption. A lack of deposition by the precursor alone, or a window's upper end, is therefore no sign that it's stable. In the other limit, if its carbon can also become graphite with no barrier, which may be too easy, the precursor alone first goes on depositing at 225 °C in rev-vdW-DF2. Only bare C atoms and chains become graphite, so any other fragments can jam the face, and delay that by over 100 K. Growth counts as self-limited at 325 to 350 and 450 °C in rev-vdW-DF2; 400 to 450 and 525 to 575 °C in r²SCAN+rVV10; 475 to 500 °C in optB88-vdW, though it's unlimited at a lower temperature. Only thresholds tell the two apart, so it may still rise in step with the dose. Near or below the simulated amounts of N*, DFT's layers rebuild the face or react, so their saturation is unsure, and a real face may go on reacting.", "rev-vdW-DF2": 0.0, "r²SCAN+rVV10": 0.0, "optB88-vdW": 0.0, "RPBE": 0.0}, {"member": "Si2H6", "note": "Any metal from the precursor by itself grows at this compound face's rates, though it would soon cover the face, so such growth may be false. The precursor's carbon has no sink in the model's main runs, so any that stays shuts the face, and limits the growth by assumption. A lack of deposition by the precursor alone, or a window's upper end, is therefore no sign that it's stable. In the other limit, if its carbon can also become graphite with no barrier, which may be too easy, the precursor alone first goes on depositing at 225 °C in rev-vdW-DF2. Only bare C atoms and chains become graphite, so any other fragments can jam the face, and delay that by over 100 K. Growth counts as self-limited at 325 to 375 °C in rev-vdW-DF2; 375 to 550 °C in r²SCAN+rVV10; 375 °C in optB88-vdW, though it's unlimited at a lower temperature. Only thresholds tell the two apart, so it may still rise in step with the dose. Near or below the simulated amounts of N*, DFT's layers rebuild the face or react, so their saturation is unsure, and a real face may go on reacting.", "rev-vdW-DF2": 0.0, "r²SCAN+rVV10": 0.0, "optB88-vdW": 0.0, "RPBE": 0.0}, {"member": "Si3H8", "note": "Any metal from the precursor by itself grows at this compound face's rates, though it would soon cover the face, so such growth may be false. The precursor's carbon has no sink in the model's main runs, so any that stays shuts the face, and limits the growth by assumption. A lack of deposition by the precursor alone, or a window's upper end, is therefore no sign that it's stable. In the other limit, if its carbon can also become graphite with no barrier, which may be too easy, the precursor alone first goes on depositing at 225 °C in rev-vdW-DF2. Only bare C atoms and chains become graphite, so any other fragments can jam the face, and delay that by over 100 K. Growth counts as self-limited at 300 to 375 °C in rev-vdW-DF2; 375 to 550 °C in r²SCAN+rVV10; 350 to 375 °C in optB88-vdW, though it's unlimited at a lower temperature. Only thresholds tell the two apart, so it may still rise in step with the dose. Near or below the simulated amounts of N*, DFT's layers rebuild the face or react, so their saturation is unsure, and a real face may go on reacting.", "rev-vdW-DF2": 0.0, "r²SCAN+rVV10": 0.0, "optB88-vdW": 0.0, "RPBE": 0.0}, {"member": "SiCl4 and then H2", "note": "Any metal from the precursor by itself grows at this compound face's rates, though it would soon cover the face, so such growth may be false. The precursor's carbon has no sink in the model's main runs, so any that stays shuts the face, and limits the growth by assumption. A lack of deposition by the precursor alone, or a window's upper end, is therefore no sign that it's stable. In the other limit, if its carbon can also become graphite with no barrier, which may be too easy, the precursor alone first goes on depositing at 225 °C in rev-vdW-DF2. Only bare C atoms and chains become graphite, so any other fragments can jam the face, and delay that by over 100 K. Growth counts as self-limited at 325 to 350 and 450 °C in rev-vdW-DF2; 400 to 450 and 525 to 575 °C in r²SCAN+rVV10; 475 to 500 °C in optB88-vdW, though it's unlimited at a lower temperature. Only thresholds tell the two apart, so it may still rise in step with the dose. Near or below the simulated amounts of N*, DFT's layers rebuild the face or react, so their saturation is unsure, and a real face may go on reacting.", "rev-vdW-DF2": 0.0, "r²SCAN+rVV10": 0.0, "optB88-vdW": 0.0, "RPBE": 0.0}, {"member": "SiH2Cl2", "note": "Any metal from the precursor by itself grows at this compound face's rates, though it would soon cover the face, so such growth may be false. The precursor's carbon has no sink in the model's main runs, so any that stays shuts the face, and limits the growth by assumption. A lack of deposition by the precursor alone, or a window's upper end, is therefore no sign that it's stable. In the other limit, if its carbon can also become graphite with no barrier, which may be too easy, the precursor alone first goes on depositing at 225 °C in rev-vdW-DF2. Only bare C atoms and chains become graphite, so any other fragments can jam the face, and delay that by over 100 K. Growth counts as self-limited at 300 to 375, 450 to 475 and 625 to 650 °C in rev-vdW-DF2; 375 to 550 °C in r²SCAN+rVV10, though it's unlimited at a lower temperature. Only thresholds tell the two apart, so it may still rise in step with the dose. At 225 to 250 °C in rev-vdW-DF2; 250 to 300 °C in r²SCAN+rVV10; 175 and 250 to 275 °C in optB88-vdW the cycles don't settle, but swing, and their mean is given. Such swings need the model's uniform layer, and may not be real. In rev-vdW-DF2 at 275 °C a dose converts or removes nearly all of the main solid in the one layer within reach, so with a deeper reach it might go on. Near or below the simulated amounts of Cl* and N*, DFT's layers rebuild the face or react, so their saturation is unsure, and a real face may go on reacting.", "rev-vdW-DF2": 0.0, "r²SCAN+rVV10": 0.0, "optB88-vdW": 0.0, "RPBE": 0.0}, {"member": "SiH2I2", "note": "Any metal from the precursor by itself grows at this compound face's rates, though it would soon cover the face, so such growth may be false. The precursor's carbon has no sink in the model's main runs, so any that stays shuts the face, and limits the growth by assumption. A lack of deposition by the precursor alone, or a window's upper end, is therefore no sign that it's stable. In the other limit, if its carbon can also become graphite with no barrier, which may be too easy, the precursor alone first goes on depositing at 225 °C in rev-vdW-DF2. Only bare C atoms and chains become graphite, so any other fragments can jam the face, and delay that by over 100 K. Growth counts as self-limited at 300 to 375 °C in rev-vdW-DF2; 375 to 550 °C in r²SCAN+rVV10, though it's unlimited at a lower temperature. Only thresholds tell the two apart, so it may still rise in step with the dose. At 175 to 250 °C in rev-vdW-DF2; 200 to 300 °C in r²SCAN+rVV10; 200 to 250 °C in optB88-vdW the cycles don't settle, but swing, and their mean is given. Such swings need the model's uniform layer, and may not be real. Near or below the simulated amounts of N*, DFT's layers rebuild the face or react, so their saturation is unsure, and a real face may go on reacting.", "rev-vdW-DF2": 0.0, "r²SCAN+rVV10": 0.0, "optB88-vdW": 0.0, "RPBE": 0.0}, {"member": "SiH3CH3", "note": "Any metal from the precursor by itself grows at this compound face's rates, though it would soon cover the face, so such growth may be false. The precursor's carbon has no sink in the model's main runs, so any that stays shuts the face, and limits the growth by assumption. A lack of deposition by the precursor alone, or a window's upper end, is therefore no sign that it's stable. In the other limit, if its carbon can also become graphite with no barrier, which may be too easy, the precursor alone first goes on depositing at 225 °C in rev-vdW-DF2. Only bare C atoms and chains become graphite, so any other fragments can jam the face, and delay that by over 100 K.", "rev-vdW-DF2": 0.0, "r²SCAN+rVV10": 0.0, "optB88-vdW": 0.0, "RPBE": 0.0}, {"member": "SiH3Cl", "note": "Any metal from the precursor by itself grows at this compound face's rates, though it would soon cover the face, so such growth may be false. The precursor's carbon has no sink in the model's main runs, so any that stays shuts the face, and limits the growth by assumption. A lack of deposition by the precursor alone, or a window's upper end, is therefore no sign that it's stable. In the other limit, if its carbon can also become graphite with no barrier, which may be too easy, the precursor alone first goes on depositing at 225 °C in rev-vdW-DF2. Only bare C atoms and chains become graphite, so any other fragments can jam the face, and delay that by over 100 K. Growth counts as self-limited at 300 to 375 and 475 °C in rev-vdW-DF2; 375 to 550 °C in r²SCAN+rVV10, though it's unlimited at a lower temperature. Only thresholds tell the two apart, so it may still rise in step with the dose. At 225 to 250 °C in rev-vdW-DF2; 200 to 300 °C in r²SCAN+rVV10; 225 to 275 °C in optB88-vdW the cycles don't settle, but swing, and their mean is given. Such swings need the model's uniform layer, and may not be real. In rev-vdW-DF2 at 250 to 275 °C a dose converts or removes nearly all of the main solid in the one layer within reach, so with a deeper reach it might go on. Near or below the simulated amounts of N*, DFT's layers rebuild the face or react, so their saturation is unsure, and a real face may go on reacting.", "rev-vdW-DF2": 0.0, "r²SCAN+rVV10": 0.0, "optB88-vdW": 0.0, "RPBE": 0.0}, {"member": "SiH3N(CH3)2", "note": "Any metal from the precursor by itself grows at this compound face's rates, though it would soon cover the face, so such growth may be false. The precursor's carbon has no sink in the model's main runs, so any that stays shuts the face, and limits the growth by assumption. A lack of deposition by the precursor alone, or a window's upper end, is therefore no sign that it's stable. In the other limit, if its carbon can also become graphite with no barrier, which may be too easy, the precursor alone first goes on depositing at 225 °C in rev-vdW-DF2. Only bare C atoms and chains become graphite, so any other fragments can jam the face, and delay that by over 100 K. Growth counts as self-limited at 325 to 375 °C in rev-vdW-DF2; 400 to 475 °C in r²SCAN+rVV10, though it's unlimited at a lower temperature. Only thresholds tell the two apart, so it may still rise in step with the dose. Near or below the simulated amounts of N*, DFT's layers rebuild the face or react, so their saturation is unsure, and a real face may go on reacting.", "rev-vdW-DF2": 0.0, "r²SCAN+rVV10": 0.0, "optB88-vdW": 0.0, "RPBE": 0.0}, {"member": "SiH4", "note": "Any metal from the precursor by itself grows at this compound face's rates, though it would soon cover the face, so such growth may be false. The precursor's carbon has no sink in the model's main runs, so any that stays shuts the face, and limits the growth by assumption. A lack of deposition by the precursor alone, or a window's upper end, is therefore no sign that it's stable. In the other limit, if its carbon can also become graphite with no barrier, which may be too easy, the precursor alone first goes on depositing at 225 °C in rev-vdW-DF2. Only bare C atoms and chains become graphite, so any other fragments can jam the face, and delay that by over 100 K. Growth counts as self-limited at 325 to 375 °C in rev-vdW-DF2; 375 to 425 and 475 to 525 °C in r²SCAN+rVV10, though it's unlimited at a lower temperature. Only thresholds tell the two apart, so it may still rise in step with the dose. Near or below the simulated amounts of N*, DFT's layers rebuild the face or react, so their saturation is unsure, and a real face may go on reacting.", "rev-vdW-DF2": 0.0, "r²SCAN+rVV10": 0.0, "optB88-vdW": 0.0, "RPBE": 0.0}, {"member": "SiH4 and then H2", "note": "Any metal from the precursor by itself grows at this compound face's rates, though it would soon cover the face, so such growth may be false. The precursor's carbon has no sink in the model's main runs, so any that stays shuts the face, and limits the growth by assumption. A lack of deposition by the precursor alone, or a window's upper end, is therefore no sign that it's stable. In the other limit, if its carbon can also become graphite with no barrier, which may be too easy, the precursor alone first goes on depositing at 225 °C in rev-vdW-DF2. Only bare C atoms and chains become graphite, so any other fragments can jam the face, and delay that by over 100 K. Growth counts as self-limited at 450 to 475 °C in rev-vdW-DF2; 400 and 525 to 575 °C in r²SCAN+rVV10; 475 to 500 °C in optB88-vdW, though it's unlimited at a lower temperature. Only thresholds tell the two apart, so it may still rise in step with the dose. Near or below the simulated amounts of N*, DFT's layers rebuild the face or react, so their saturation is unsure, and a real face may go on reacting.", "rev-vdW-DF2": 0.0, "r²SCAN+rVV10": 0.0, "optB88-vdW": 0.0, "RPBE": 0.0}, {"member": "SiHCl3 and then H2", "note": "Any metal from the precursor by itself grows at this compound face's rates, though it would soon cover the face, so such growth may be false. The precursor's carbon has no sink in the model's main runs, so any that stays shuts the face, and limits the growth by assumption. A lack of deposition by the precursor alone, or a window's upper end, is therefore no sign that it's stable. In the other limit, if its carbon can also become graphite with no barrier, which may be too easy, the precursor alone first goes on depositing at 225 °C in rev-vdW-DF2. Only bare C atoms and chains become graphite, so any other fragments can jam the face, and delay that by over 100 K. Growth counts as self-limited at 325 to 350 °C in rev-vdW-DF2; 400 to 450 and 525 to 575 °C in r²SCAN+rVV10; 475 to 500 °C in optB88-vdW, though it's unlimited at a lower temperature. Only thresholds tell the two apart, so it may still rise in step with the dose. Near or below the simulated amounts of Cl* and N*, DFT's layers rebuild the face or react, so their saturation is unsure, and a real face may go on reacting.", "rev-vdW-DF2": 0.0, "r²SCAN+rVV10": 0.0, "optB88-vdW": 0.0, "RPBE": 0.0}], "agreement": {"margin": 25.0, "all methods but RPBE": {"on_each_member's_sign": {"agree": 0, "disagree": 0, "too_close_to_tell": 12}, "on_each_pair's_order": {"agree": 0, "disagree": 0, "too_close_to_tell": 66}}, "all methods": {"on_each_member's_sign": {"agree": 0, "disagree": 0, "too_close_to_tell": 12}, "on_each_pair's_order": {"agree": 0, "disagree": 0, "too_close_to_tell": 66}}, "r²SCAN+rVV10 against rev-vdW-DF2": {"on_each_member's_sign": {"agree": 0, "disagree": 0, "too_close_to_tell": 12}, "on_each_pair's_order": {"agree": 0, "disagree": 0, "too_close_to_tell": 66}, "mean_difference": 0.0, "mean_absolute_difference_as_percent_of_the_mean_size": null, "mean_absolute_difference_in_changes_between_members_as_percent_of_their_mean_size": null}, "optB88-vdW against rev-vdW-DF2": {"on_each_member's_sign": {"agree": 0, "disagree": 0, "too_close_to_tell": 12}, "on_each_pair's_order": {"agree": 0, "disagree": 0, "too_close_to_tell": 66}, "mean_difference": 0.0, "mean_absolute_difference_as_percent_of_the_mean_size": null, "mean_absolute_difference_in_changes_between_members_as_percent_of_their_mean_size": null}, "RPBE against rev-vdW-DF2": {"on_each_member's_sign": {"agree": 0, "disagree": 0, "too_close_to_tell": 12}, "on_each_pair's_order": {"agree": 0, "disagree": 0, "too_close_to_tell": 66}, "mean_difference": 0.0, "mean_absolute_difference_as_percent_of_the_mean_size": null, "mean_absolute_difference_in_changes_between_members_as_percent_of_their_mean_size": null}}}]}